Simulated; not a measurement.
{"material": "I4₁/amd Mo₂N(001) on Fm-3m LiI(100)", "family": "metals on semiconductors and insulators", "design": {"substrate": "LiI", "film": "Mo2N", "fit": 1}, "method": "One abrupt interface between two stoichiometric slabs in vacuum, at 0 K, with the film strained to the substrate. Indices are on the axes of each space group's standard setting. Each crystal was relaxed beforehand in r²SCAN+rVV10 in VASP. The learned potential PET-MAD ranked its faces and endings, and with D3 chose the arrangement, and but for magnetic metals and some other magnets set the film's thinning and inner displacements and each slab's far face, which DFT holds as they are. r²SCAN+rVV10 in our DFT code (PAW, 480 eV, dipole correction) relaxed up to 6 Å on each side of the interface, and the same atoms of each slab alone, for up to three pairs of endings. The values are those of the pair with the highest work of separation less the cost of its two cuts, which is the potential's less what the bare slabs gain in DFT. Band edges are those of the unstrained bulk crystals in HSE06, plus any spin–orbit shift from r²SCAN in VASP, lined up by the atoms' potentials in each slab's middle, and followed to the interface along any field there.", "check_against_measurements": {"summary": "The barriers were compared with published measurements on 249 pairs, whatever face was measured and with a pair's two barriers related by its measured gap, and were 0.45 eV off for electrons and 0.53 for holes (root mean square), with the largest misses on wide gaps. Their differences between two substrates under one metal beat predicting none, though for electrons only narrowly without the gaps of over 5 eV, but those between two metals on one substrate didn't: they were 0.44 eV off against 0.38, though 70% of those measured at 0.2 eV or more had the right sign. The works were compared with those of 62 pairs, mostly from liquid drops on ceramics or glass and then raised by 28% (the median by which the solid metals' calculated surface energies exceed their liquids' measured surface tensions), and were 0.76 J/m² too high on average, most of all on nitrides, SiC and diamond, and their differences were worse than predicting none (1.04 against 0.54 J/m²). The dipole is unchecked. Where two metals' barriers were calculated to differ by 0.65 eV or more, the measured difference was typically a third of that, so a ranking of metals is the calculation's, and may not hold in real contacts. The 25 electron barriers that were calculated at 0.6 eV or less, with 1.5 eV or more for holes, were 0.5 eV too low on average. About a fifth of the library was added after this comparison: most of its magnets, ordered alloys and semimetals, every crystal of over 24 atoms, and those with Pr, Nd or a noble gas. Eleven electron barriers with those metals, seven of them Cr's, were then 0.77 eV off, or 0.43 without Cr on BN, which was 2.2 eV too low. Three more were stopped unfinished.", "properties": {"electron barrier": {"bar": "missed, with an error in a change of substrate of 0.63 eV, against a bar of 0.40 and 1.31 for predicting no change", "least_change_taken_as_resolved": "0.65 eV"}, "hole barrier": {"bar": "missed, with an error in a change of substrate of 0.80 eV, against a bar of 0.40 and 1.71 for predicting no change", "least_change_taken_as_resolved": "0.8 eV"}}, "failed": {"a barrier's change between two metals on one substrate": "an error of 0.44 eV, against a bar of 0.40 and 0.38 for predicting no change", "work of separation": "an error in a change of 1.04 J/m², against a bar of 0.45 and 0.54 for predicting no change"}}, "known_limit": "Against measurements of liquid metals on crystals with a gap, this method's works of separation did worse than predicting no change. They are those of ideal, clean faces, and can be many times the measured ones, above all on diamond, SiC and nitrides. Our DFT code often warns that a k-mesh, which is shifted off Γ, lacks the crystal's symmetry. For 107 bulk crystals with that warning, the HSE06 gaps were within 0.1 eV of VASP's. Its effect on the slabs is untested.", "warnings": ["Nothing tests how far the two crystals would react in time, or whether this interface could be grown. Other faces, endings or oxygen contents can give very different values."], "substrate": {"formula": "LiI", "space_group": "Fm-3m", "lattice_lengths_A": [5.97, 5.97, 5.97], "face": "(100)", "cells_in_the_ending": 1, "outer_planes_before_relaxing": "LiI, LiI at 3.0 Å", "on_the_relaxed_bare_face": "each element's outermost atom lies at a depth of 0.0 Å for I and 0.3 Å for Li", "hse06_gap_eV": 4.96, "r2scan_rvv10_gap_without_spin_orbit_coupling_eV": 4.96, "spin_orbit_coupling_included": true, "bare_ionisation_energy_eV": 6.15, "bare_electron_affinity_eV": 1.19}, "film": {"formula": "Mo2N", "space_group": "I4_1/amd", "lattice_lengths_A": [4.255, 4.255, 7.913], "face": "(001)", "cells_in_the_ending": 1, "outer_planes_before_relaxing": "Mo₂N, Mo₂N at 2.1 Å", "on_the_relaxed_bare_face": "each element's outermost atom lies at a depth of 0.0 Å for N and 0.3 Å for Mo", "note": "The lattice lengths are the unstrained crystal's, and the bare levels the strained film's.", "bare_work_function_eV": 3.69}, "fit": "1 cell of Mo₂N(001) on 1 of LiI(100), with [010] along [011], in 17.8 Å² and 32 atoms; the film is strained by −0.8% and −0.8% in the plane and +2.1% along its normal", "values": {"electron_barrier_eV": 1.97, "hole_barrier_eV": 3.0, "work_of_separation_J_per_m2": 0.62, "shortest_distance_across_A": 2.14, "interface_dipole_eV": 0.54}, "standard_errors": {}, "definitions": {"electron_barrier_eV": "The substrate's conduction edge less the Fermi level.", "hole_barrier_eV": "The Fermi level less the substrate's valence edge.", "work_of_separation_J_per_m2": "The energy to part the interface into two relaxed slabs, with the film still strained.", "shortest_distance_across_A": "The shortest distance between an atom of the substrate and one of the film.", "interface_dipole_eV": "How far joining raises the film's levels against the substrate's, from where a common vacuum level puts them."}, "search": ["the learned potential PET-MAD, with D3's dispersion, relaxed 32 placings, and has a work of separation of 0.91 J/m² for this one", "LiI ends, before relaxing and in one cell of its face, in LiI, LiI at 3.0 Å", "Mo₂N ends, before relaxing and in one cell of its face, in Mo₂N, Mo₂N at 2.1 Å"], "other_endings": [], "bonding": "shortest distance across 2.14 Å (N–Li, the film's atom first); contacts within 1.17 times their covalent radii and 0.7 Å of both atoms' shortest: N–Li 5.6 per nm² at 2.14 Å, Mo–I 5.6 per nm² at 3.12 Å", "structure": {"cell_A": [[4.222, 0.0, 0.0], [0.0, 4.222, 0.0], [0.0, 0.0, 44.8]], "symbols": "Li I Li I Li I Li I Li I Li I Li I Mo N Mo Mo N Mo Mo N Mo Mo N Mo Mo N Mo Mo N Mo", "substrate_atoms": 14, "positions_from_the_learned_potential_A": [[0.01, 0.0, 7.32], [2.12, 2.11, 7.06], [2.12, 2.12, 9.99], [0.0, 4.22, 10.12], [0.0, 4.22, 13.04], [2.11, 2.11, 13.04], [2.11, 2.11, 16.02], [0.0, 0.0, 16.02], [0.0, 4.22, 19.01], [2.11, 2.11, 19.01], [2.07, 2.11, 21.75], [4.21, 4.22, 22.06], [0.16, 4.22, 25.13], [2.15, 2.11, 24.87], [0.47, 4.22, 37.43], [0.48, 2.1, 37.74], [2.59, 2.11, 37.4], [2.59, 4.21, 35.7], [0.47, 4.21, 35.43], [0.48, 2.1, 35.56], [2.58, 2.11, 33.43], [2.59, 4.22, 33.58], [0.48, 4.21, 33.33], [0.48, 2.1, 31.61], [2.59, 2.1, 31.35], [2.6, 4.21, 31.52], [0.41, 4.21, 29.33], [0.45, 2.1, 29.53], [2.6, 2.11, 29.24], [2.52, 4.21, 27.54], [0.37, 4.21, 27.18], [0.63, 2.1, 27.49]], "relaxed_positions_A": [[0.01, 0.0, 7.32], [2.12, 2.11, 7.06], [2.12, 2.12, 9.99], [0.0, 4.22, 10.12], [0.0, 4.22, 13.04], [2.11, 2.11, 13.04], [2.11, 2.11, 16.02], [0.0, 0.0, 16.02], [0.0, 4.22, 19.01], [2.11, 2.11, 19.01], [1.98, 2.12, 21.87], [4.13, 4.23, 21.99], [0.2, 4.23, 25.23], [2.05, 2.14, 24.87], [0.57, 4.2, 37.6], [0.58, 2.08, 37.91], [2.69, 2.09, 37.57], [2.69, 4.19, 35.87], [0.57, 4.19, 35.6], [0.58, 2.08, 35.73], [2.68, 2.09, 33.6], [2.69, 4.2, 33.75], [0.57, 4.2, 33.5], [0.57, 2.09, 31.81], [2.68, 2.08, 31.52], [2.69, 4.2, 31.66], [0.58, 4.2, 29.52], [0.58, 2.08, 29.71], [2.7, 2.08, 29.36], [2.67, 4.19, 27.77], [0.53, 4.21, 27.34], [0.67, 2.1, 27.66]], "largest_force_eV_per_A": 0.062}, "run_times": ["structure search with the learned potential PET-MAD and D3 (32 atoms): 108 s on 16 vCPUs (AMD EPYC).", "r²SCAN+rVV10 potentials and edges of a bulk crystal in our DFT code (2 atoms): 4 s on 16 vCPUs (AMD EPYC).", "HSE06 band edges of a bulk crystal in our DFT code (2 atoms): 6 s on 16 vCPUs (AMD EPYC).", "r²SCAN+rVV10 relaxation of a slab in our DFT code, 3 runs (14 to 32 atoms): 17 to 170 s each on 16 vCPUs (AMD EPYC, Intel Xeon).", "r²SCAN+rVV10 single point of a slab in our DFT code, 3 runs (14 to 32 atoms): 14 to 53 s each on 16 vCPUs (AMD EPYC)."]}